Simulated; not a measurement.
{"formula": "Y6Pt2Sn", "space_group": "Immm", "property": "plasma frequency and Fermi velocity", "method": {"name": "r²SCAN", "program": "The DFT code and BoltzTraP2 26.3.1", "known_error": "In our tests on 28 metals, its plasma frequencies missed the measured ones by 13% in the median and were mostly too high, most of all in the magnets Fe and FeSn, at 1.7 and 2.6 times the measured."}, "notes": ["BoltzTraP2 interpolated the bands from 512 irreducible k-points. The sums over the Fermi surface are at 300 K, without spin–orbit coupling. The plasma frequency is Drude's, unscreened. All electrons are taken to have one mean free path λ, which isn't calculated. Correlations that make electrons heavier are left out."], "structure": {"cell": {"a": 9.429, "b": 9.758, "c": 10.568}, "sites": [["Y", "8l", 0, 0.2984, 0.2319], ["Y", "8m", 0.1937, 0, 0.1684], ["Y", "8n", 0.2948, 0.3188, 0], ["Pt", "4g", 0, 0.1595, 0], ["Pt", "4i", 0, 0, 0.3648], ["Sn", "2b", 0, 0.5, 0.5], ["Sn", "2d", 0.5, 0, 0.5]], "relaxed_in": "r²SCAN", "starting_structure": "a guess, made by putting other elements into a known structure and scaling its cell"}, "values": {"plasma_frequency_eV": 1.5, "rms_fermi_velocity_1e5_m_per_s": 1.83, "resistivity_times_mean_free_path_1e-16_ohm_m2": 44.1, "lowest_plasma_frequency_eV": 1.38, "highest_plasma_frequency_eV": 1.61, "resistivity_times_mean_free_path_along_best_axis_1e-16_ohm_m2": 36.5, "resistivity_times_mean_free_path_along_worst_axis_1e-16_ohm_m2": 57.4}, "ground_state": {"method": "r²SCAN", "program": "dft", "energy_above_hull_meV_per_atom": 64, "magnetic_order": "none"}, "notes_on_the_results": {"notes": ["The plasma frequency is 1.61 eV along b, 1.51 along c and 1.38 along a, with a root mean square of 1.50. On their own k-mesh, these sums have 0.70 states per eV and atom at the Fermi level.", "The resistivity times λ is 36.5 × 10⁻¹⁶ Ω m² along b, 43.0 along c and 57.4 along a, with a harmonic mean of 44.1."]}, "run_times": {"this_property": ["r²SCAN single point with band energies, 7 runs (18 atoms, 96 k-points): from 11 s (bands at 38 k-points) to 89 s (bands at 216 k-points) on 16 vCPUs, summing to 4.3 min.", "BoltzTraP2, band interpolation and Boltzmann transport, 4 runs (18 atoms, 9 bands): from 2 s (38 irreducible k-points) to 4 s (512 irreducible k-points) on 4 vCPUs (AMD EPYC), summing to 11 s.", "Together these used 70 vCPU-minutes."]}}